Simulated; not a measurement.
{"subject": "Diffusion of P in place of Si, with one Si vacancy, along the (114)[1-10] symmetric tilt boundary of WSi2 (C11b)", "series": ["Vacancies, alone or with a guest, diffusing along the (114)[1-10] symmetric tilt boundary of WSi2 (C11b), in which the moving element changes", "Diffusion of P in place of Si, with one Si vacancy, along grain boundaries of WSi2 (C11b), in which the boundary changes"], "method": "Plane-wave PAW r²SCAN, at a cutoff of 330 eV, with no spin–orbit coupling, zero-point energy, tunnelling or entropy. The periodic cell has 144 sites and one defect, 9.1 Å from its images. Its size is fixed, as are the atoms at its second boundary, 12.0 Å away. The perfect crystal's cell has 81 sites, and meshes that are about as dense. The perfect crystal's lowest form was also relaxed in r²SCAN in a cell of 432 sites. That changes its lowest energy by -0.36 eV in r²SCAN, -0.30 eV in PBEsol and -0.30 eV in RPBE, and the segregation energies count from there. The perfect crystal's barriers are still the smaller cell's. A learned potential proposed the defect's forms and the hops between them, some of several atoms at once, within about 4.5 Å of the boundary. An optimiser of ours then relaxed on r²SCAN's forces the forms that might be lowest, and the forms and saddles of the lowest routes, aiming at 0.03 eV/Å, on 4 k-points and with a Gaussian smearing of 0.25 eV. Those runs had no spin. It passed by those of the host's hops that the potential, corrected by the case's DFT results, put about 0.3 eV or more under their route's top. Hops in which atoms pass from site to site in a ring round the cell, or that take an antisite about half its width from the rest of the defect, were left out. Each relaxed hop was traced from end to end, in steps that move no atom by more than about 1 Å, so a short one may have no points but its ends and its top. No frequencies were calculated. Each energy is a single point on 29 k-points, with a search for lower electronic states, extrapolated from a smearing of 0.15 eV. There the program solves a few k-points and interpolates to the rest, and the search's trials take a coarser mesh. The other methods are such single points on r²SCAN's deciding structures, on 29 k-points, scaled to their own volume of WSi2: PBEsol (330 eV, lengths × 0.9988) and RPBE (330 eV, lengths × 1.011). Lengths, charges and moments are r²SCAN's. A route is a chain of hops that carries P on without end, at least partly along the named direction, and its migration barrier is its highest point over that defect's lowest form. A guest and its vacancy or extra atom travel together, within about half the cell's width, so routes on which they part are left out. Of the host's atoms only Si was sent from site to site, so forms and routes with antisites weren't sought, though any that turned up count. They could raise or lower the barrier. Each migration barrier counts from the lowest state in its own cell, so where the boundary binds the mover it can have a higher one than the crystal and still carry more.", "known_errors": "In random cases without a gap, a second search, twice as hard and on another potential, changed the easiest direction's value by 0.03 eV on average (2% of the mean value), and by over 0.1 eV in 4 of 32, and the other direction's by 0.02 eV on average (1% of the mean value), and by over 0.1 eV in 3 of 32. In tests, mostly of metals' grain boundaries, a new search in a cell of about twice the area changed the easiest direction's value by 0.15 eV on average (8% of the mean value), and by over 0.1 eV in 7 of 12, and the other direction's by 0.13 eV on average (6% of the mean value), and by over 0.1 eV in 3 of 11. One ordered boundary or interface at 0 K isn't a real one, which is more disordered and has many routes. In MoSi2 and WSi2 a defect's energy can converge slowly with the cell's size. So a weak binding's sign may differ at a lower coverage. ", "lab_check": "Too few measurements could be compared to pass or fail our migration barriers in conducting compounds. The mean error of r²SCAN was 1.56 eV for 3 loosely measured activation energies of guests in films of TiN (205% of their size, with all of ours too high). Such measurements disagree widely, and a film may have open gaps between its grains.", "clean_boundary": {"method": "r²SCAN", "crystal": "C11b", "disorientation_deg": 81.48, "energy_J_m2": 2.038, "excess_volume_A": 0.17, "work_of_separation_J_m2": 3.56, "roomiest_hole_radius_A": 2.04, "roomiest_hole_radius_in_the_bulk_A": 1.74, "repeat_in_coincidence_cells": 1, "found_by": "A search of 1,028 trials on interatomic potentials, ranked by the learned PET-MAD, varied the grains' slide, the boundary's number of atoms and its repeat, at the crystal's composition. r²SCAN relaxed the lowest candidates, and this is the lowest of those that ended soundly, or the simplest that ties with it. Another form lies within 3% of its energy."}, "in_the_perfect_crystal": [{"defect": "P in place of Si, with one Si vacancy", "searched": {"PET-MAD": {"starts": 42, "forms": 12, "paths": 34}, "r²SCAN": {"forms": 10, "paths": 2, "further_tops_looked_at": 5}}, "forms": [{"form": "A", "P": {"neighbours_A": {"W": [2.52, 2.52, 2.52, 2.52, 2.82], "Si": [2.76, 2.76, 2.76, 2.76, 3.23, 3.23, 3.23, 3.23]}, "next_atom_beyond_those_A": 3.93, "Voronoi_volume_A3": 15.2, "from_the_nearest_Si_site_A": 0.23, "Bader_charge_e": -0.8}, "emptiest_Si_site_before_it_was_emptied": {"neighbours_A": {"Si": [2.58, 2.63, 2.63, 2.63, 2.63, 3.21, 3.21, 3.21, 3.21], "W": [2.61, 2.61, 2.61, 2.61, 2.61]}, "next_atom_beyond_those_A": 4.12, "Voronoi_volume_A3": 13.4}, "nearest_atom_to_that_site_now_A": 2.34, "P_to_that_A": 2.34, "over_the_lowest_form_eV": {"r²SCAN": 0.0}}, {"form": "B", "P": {"neighbours_A": {"W": [2.49, 2.6, 2.6, 2.6, 2.71], "Si": [2.61, 2.61, 2.64, 2.76]}, "next_atom_beyond_those_A": 3.05, "Voronoi_volume_A3": 14.8, "from_the_nearest_Si_site_A": 0.14, "Bader_charge_e": -0.74}, "emptiest_Si_site_before_it_was_emptied": {"neighbours_A": {"Si": [2.58, 2.63, 2.63, 2.63, 2.63, 3.21, 3.21, 3.21, 3.21], "W": [2.61, 2.61, 2.61, 2.61, 2.61]}, "next_atom_beyond_those_A": 4.12, "Voronoi_volume_A3": 13.4}, "nearest_atom_to_that_site_now_A": 2.43, "P_to_that_A": 2.5, "over_the_lowest_form_eV": {"r²SCAN": 0.21}}, {"form": "C", "P": {"neighbours_A": {"W": [2.54, 2.54, 2.59, 2.6, 2.63], "Si": [2.59, 2.62, 2.62, 2.7, 2.7]}, "next_atom_beyond_those_A": 3.22, "Voronoi_volume_A3": 13.6, "from_the_nearest_Si_site_A": 0.07, "Bader_charge_e": -0.82}, "emptiest_Si_site_before_it_was_emptied": {"neighbours_A": {"Si": [2.58, 2.63, 2.63, 2.63, 2.63, 3.21, 3.21, 3.21, 3.21], "W": [2.61, 2.61, 2.61, 2.61, 2.61]}, "next_atom_beyond_those_A": 4.12, "Voronoi_volume_A3": 13.4}, "nearest_atom_to_that_site_now_A": 2.43, "P_to_that_A": 3.15, "over_the_lowest_form_eV": {"r²SCAN": 0.23}}, {"form": "D", "P": {"neighbours_A": {"Si": [2.33, 2.33], "W": [2.36, 2.37]}, "next_atom_beyond_those_A": 2.81, "Voronoi_volume_A3": 16.2, "from_the_nearest_Si_site_A": 1.42, "Bader_charge_e": -0.95}, "emptiest_Si_site_before_it_was_emptied": {"neighbours_A": {"Si": [2.58, 2.63, 2.63, 2.63, 2.63, 3.21, 3.21, 3.21, 3.21], "W": [2.61, 2.61, 2.61, 2.61, 2.61]}, "next_atom_beyond_those_A": 4.12, "Voronoi_volume_A3": 13.4}, "nearest_atom_to_that_site_now_A": 1.43, "P_to_that_A": 1.43, "over_the_lowest_form_eV": {"r²SCAN": 0.83}}], "main_hops": [{"hop": 1, "between_forms": ["B", "D"], "atoms_that_move_A": [["P", 1.3]], "P_at_the_top": {"neighbours_A": {"W": [2.34, 2.37, 2.68], "Si": [2.35, 2.44, 2.9]}, "next_atom_beyond_those_A": 3.0, "Voronoi_volume_A3": 16.2, "Bader_charge_e": -0.79}, "top_over_its_two_ends_eV": {"r²SCAN": [0.65, 0.02]}, "top_over_the_lowest_form_eV": {"r²SCAN": 0.85}}, {"hop": 2, "between_forms": ["B", "C"], "atoms_that_move_A": [["Si", 2.38]], "Si_at_the_top": {"neighbours_A": {"W": [2.37, 2.38], "Si": [2.4, 2.4]}, "next_atom_beyond_those_A": 2.86, "Voronoi_volume_A3": 16.4, "Bader_charge_e": 0.09}, "top_over_its_two_ends_eV": {"r²SCAN": [0.77, 0.74]}, "top_over_the_lowest_form_eV": {"r²SCAN": 0.98}}], "lowest_route_in_any_direction": {"hops_in_a_repeat": 12, "repeat_A": 4.54, "highest_hop": 2, "migration_barrier_eV": {"r²SCAN": 0.98, "PBEsol": 0.96, "RPBE": 0.89}}}], "at_the_boundary": [{"defect": "P in place of Si, with one Si vacancy", "searched": {"PET-MAD": {"starts": 292, "forms": 309, "paths": 341}, "r²SCAN": {"forms": 59, "paths": 24, "further_tops_looked_at": 13}}, "forms": [{"form": "A", "P": {"height_A": 1.01, "neighbours_A": {"W": [2.44, 2.55, 2.59, 2.64, 2.75], "Si": [2.63, 2.78]}, "next_atom_beyond_those_A": 3.14, "Voronoi_volume_A3": 16.7, "from_the_nearest_Si_site_A": 0.18, "Bader_charge_e": -0.78}, "emptiest_Si_site_before_it_was_emptied": {"height_A": 0.21, "neighbours_A": {"Si": [2.33, 2.33, 2.53, 2.56, 2.79, 3.0], "W": [2.45, 2.55, 2.67, 2.94]}, "next_atom_beyond_those_A": 3.39, "Voronoi_volume_A3": 13.5}, "nearest_atom_to_that_site_now_A": 1.64, "P_to_that_A": 2.17, "host_atoms_well_off_their_sites": 2, "over_the_lowest_form_eV": {"r²SCAN": 0.0}}, {"form": "B", "P": {"height_A": 0.2, "neighbours_A": {"Si": [2.34, 2.41], "W": [2.38, 2.46, 2.58]}, "next_atom_beyond_those_A": 2.89, "Voronoi_volume_A3": 15.5, "from_the_nearest_Si_site_A": 0.46, "Bader_charge_e": -0.94}, "emptiest_Si_site_before_it_was_emptied": {"height_A": 1.59, "neighbours_A": {"Si": [2.33, 2.38, 2.54, 2.66, 2.94], "W": [2.55, 2.56, 2.59, 2.62, 2.71]}, "next_atom_beyond_those_A": 3.19, "Voronoi_volume_A3": 13.1}, "nearest_atom_to_that_site_now_A": 1.93, "P_to_that_A": 1.93, "over_the_lowest_form_eV": {"r²SCAN": 0.63}}, {"form": "C", "P": {"height_A": 1.45, "neighbours_A": {"Si": [2.37, 2.58, 2.71, 2.97], "W": [2.44, 2.6, 2.65, 2.71, 2.88]}, "next_atom_beyond_those_A": 3.21, "Voronoi_volume_A3": 15.3, "from_the_nearest_Si_site_A": 0.34, "Bader_charge_e": -0.81}, "emptiest_Si_site_before_it_was_emptied": {"height_A": 0.65, "neighbours_A": {"Si": [2.38, 2.39, 2.52, 2.53, 2.79, 2.94], "W": [2.49, 2.53, 2.62, 2.76]}, "next_atom_beyond_those_A": 3.34, "Voronoi_volume_A3": 13.3}, "nearest_atom_to_that_site_now_A": 2.05, "P_to_that_A": 2.05, "over_the_lowest_form_eV": {"r²SCAN": 0.84}}, {"form": "D", "P": {"height_A": 0.72, "neighbours_A": {"Si": [2.41, 2.48, 2.62, 2.63], "W": [2.5, 2.59, 2.66, 2.69]}, "next_atom_beyond_those_A": 3.13, "Voronoi_volume_A3": 15.4, "from_the_nearest_Si_site_A": 0.26, "Bader_charge_e": -0.86}, "emptiest_Si_site_before_it_was_emptied": {"height_A": 1.59, "neighbours_A": {"Si": [2.33, 2.38, 2.54, 2.66, 2.94], "W": [2.55, 2.56, 2.59, 2.62, 2.71]}, "next_atom_beyond_those_A": 3.19, "Voronoi_volume_A3": 13.1}, "nearest_atom_to_that_site_now_A": 2.01, "P_to_that_A": 2.14, "over_the_lowest_form_eV": {"r²SCAN": 1.1}}, {"form": "E", "P": {"height_A": 0.1, "neighbours_A": {"Si": [2.29, 2.33, 2.71, 2.85], "W": [2.41, 2.54, 2.63]}, "next_atom_beyond_those_A": 3.04, "Voronoi_volume_A3": 14.9, "from_the_nearest_Si_site_A": 0.36, "Bader_charge_e": -1.02}, "emptiest_Si_site_before_it_was_emptied": {"height_A": 0.65, "neighbours_A": {"Si": [2.38, 2.39, 2.52, 2.53, 2.79, 2.94], "W": [2.49, 2.53, 2.62, 2.76]}, "next_atom_beyond_those_A": 3.34, "Voronoi_volume_A3": 13.3}, "nearest_atom_to_that_site_now_A": 1.8, "P_to_that_A": 2.27, "host_atoms_well_off_their_sites": 1, "over_the_lowest_form_eV": {"r²SCAN": 1.23}}, {"form": "F", "P": {"height_A": 4.13, "neighbours_A": {"W": [2.53, 2.53, 2.56, 2.6, 2.6], "Si": [2.56, 2.61, 2.62, 2.67, 2.78, 3.19, 3.21, 3.21, 3.29]}, "next_atom_beyond_those_A": 4.09, "Voronoi_volume_A3": 13.3, "from_the_nearest_Si_site_A": 0.03, "Bader_charge_e": -0.78}, "emptiest_Si_site_before_it_was_emptied": {"height_A": 4.1, "neighbours_A": {"Si": [2.54, 2.59, 2.59, 2.63, 2.63, 3.19, 3.19, 3.2, 3.27], "W": [2.58, 2.61, 2.61, 2.61, 2.64]}, "next_atom_beyond_those_A": 4.07, "Voronoi_volume_A3": 13.3}, "nearest_atom_to_that_site_now_A": 2.15, "P_to_that_A": 4.56, "over_the_lowest_form_eV": {"r²SCAN": 2.13}}, {"form": "G", "P": {"height_A": 4.1, "neighbours_A": {"W": [2.5, 2.56, 2.6, 2.63, 2.68], "Si": [2.51, 2.58, 2.65, 2.76, 3.02, 3.05]}, "next_atom_beyond_those_A": 3.28, "Voronoi_volume_A3": 14.5, "from_the_nearest_Si_site_A": 0.11, "Bader_charge_e": -0.76}, "emptiest_Si_site_before_it_was_emptied": {"height_A": 3.08, "neighbours_A": {"Si": [2.55, 2.63, 2.63, 2.63, 2.63, 3.08, 3.19, 3.2, 3.21], "W": [2.57, 2.61, 2.62, 2.65, 2.65]}, "next_atom_beyond_those_A": 4.09, "Voronoi_volume_A3": 13.4}, "nearest_atom_to_that_site_now_A": 2.31, "P_to_that_A": 2.53, "over_the_lowest_form_eV": {"r²SCAN": 2.17}}, {"form": "H", "P": {"height_A": 3.89, "neighbours_A": {"Si": [2.3, 2.33], "W": [2.36, 2.38]}, "next_atom_beyond_those_A": 2.71, "Voronoi_volume_A3": 15.8, "from_the_nearest_Si_site_A": 1.34, "Bader_charge_e": -0.99}, "emptiest_Si_site_before_it_was_emptied": {"height_A": 4.1, "neighbours_A": {"Si": [2.54, 2.59, 2.59, 2.63, 2.63, 3.19, 3.19, 3.2, 3.27], "W": [2.58, 2.61, 2.61, 2.61, 2.64]}, "next_atom_beyond_those_A": 4.07, "Voronoi_volume_A3": 13.3}, "nearest_atom_to_that_site_now_A": 1.52, "P_to_that_A": 1.52, "over_the_lowest_form_eV": {"r²SCAN": 2.47}}], "main_hops": [{"hop": 1, "between_forms": ["C", "D"], "atoms_that_move_A": [["P", 1.81]], "P_at_the_top": {"height_A": 1.29, "neighbours_A": {"Si": [2.31, 2.48, 2.8, 2.91], "W": [2.4, 2.53, 2.76]}, "next_atom_beyond_those_A": 3.0, "Voronoi_volume_A3": 15.8, "Bader_charge_e": -0.86}, "top_over_its_two_ends_eV": {"r²SCAN": [0.38, 0.11]}, "top_over_the_lowest_form_eV": {"r²SCAN": 1.22}}, {"hop": 2, "between_forms": ["E", "B"], "atoms_that_move_A": [["Si", 1.83]], "Si_at_the_top": {"height_A": 1.23, "neighbours_A": {"Si": [2.24, 2.53], "P": [2.31], "W": [2.34, 2.37, 2.48]}, "next_atom_beyond_those_A": 2.79, "Voronoi_volume_A3": 13.6, "Bader_charge_e": 0.09}, "top_over_its_two_ends_eV": {"r²SCAN": [0.32, 0.93]}, "top_over_the_lowest_form_eV": {"r²SCAN": 1.55}}, {"hop": 3, "between_forms": ["H", "G"], "atoms_that_move_A": [["P", 1.42]], "P_at_the_top": {"height_A": 4.0, "neighbours_A": {"W": [2.33, 2.38, 2.62], "Si": [2.36, 2.5, 2.67]}, "next_atom_beyond_those_A": 2.96, "Voronoi_volume_A3": 15.7, "Bader_charge_e": -0.73}, "top_over_its_two_ends_eV": {"r²SCAN": [0.15, 0.45]}, "top_over_the_lowest_form_eV": {"r²SCAN": 2.62}}, {"hop": 4, "between_forms": ["one that isn't listed", "one that isn't listed"], "atoms_that_move_A": [["Si", 2.42]], "Si_at_the_top": {"height_A": 3.88, "neighbours_A": {"Si": [2.35, 2.39], "W": [2.39, 2.42]}, "next_atom_beyond_those_A": 2.66, "Voronoi_volume_A3": 16.0, "Bader_charge_e": 0.09}, "top_over_the_lowest_form_eV": {"r²SCAN": 2.74}}, {"hop": 5, "between_forms": ["one that isn't listed", "one that isn't listed"], "atoms_that_move_A": [["Si", 2.3]], "Si_at_the_top": {"height_A": 3.84, "neighbours_A": {"Si": [2.38, 2.43, 2.61], "W": [2.39, 2.44]}, "next_atom_beyond_those_A": 2.88, "Voronoi_volume_A3": 16.1, "Bader_charge_e": 0.03}, "top_over_the_lowest_form_eV": {"r²SCAN": 2.76}}, {"hop": 6, "between_forms": ["G", "F"], "atoms_that_move_A": [["Si", 2.31]], "Si_at_the_top": {"height_A": 3.77, "neighbours_A": {"Si": [2.39, 2.4, 2.63, 2.87], "W": [2.41, 2.42, 2.9, 3.0]}, "next_atom_beyond_those_A": 3.16, "Voronoi_volume_A3": 16.1, "Bader_charge_e": 0.03}, "top_over_its_two_ends_eV": {"r²SCAN": [0.6, 0.64]}, "top_over_the_lowest_form_eV": {"r²SCAN": 2.77}}], "lowest_route_along_[1-10]": {"hops_in_a_repeat": 12, "repeat_A": {"[1-10]": 4.54, "[22-1]": 0.0}, "highest_hop": 2, "migration_barrier_eV": {"r²SCAN": 1.55, "PBEsol": 1.49, "RPBE": 1.4}}, "lowest_route_along_[22-1]": {"hops_in_a_repeat": 27, "repeat_A": {"[1-10]": 2.27, "[22-1]": 5.99}, "highest_hop": 6, "migration_barrier_eV": {"r²SCAN": 2.77, "PBEsol": 2.73, "RPBE": 2.57}}}], "result": {"in the perfect crystal": {"migration_barrier_eV": {"r²SCAN": 0.98, "PBEsol": 0.96, "RPBE": 0.89}}, "along [1-10]": {"migration_barrier_eV": {"r²SCAN": 1.55, "PBEsol": 1.49, "RPBE": 1.4}}, "along [22-1]": {"migration_barrier_eV": {"r²SCAN": 2.77, "PBEsol": 2.73, "RPBE": 2.57}}, "segregation_energy_eV_negative_if_bound": {"r²SCAN": -1.88, "PBEsol": -1.83, "RPBE": -1.69}, "easiest_top_over_the_lowest_state_in_the_perfect_crystal_eV": {"r²SCAN": -0.33, "PBEsol": -0.34, "RPBE": -0.29}, "easiest_direction_less_the_perfect_crystal_eV": {"r²SCAN": 0.57, "PBEsol": 0.53, "RPBE": 0.51}, "agreement": "The methods agree on the sign. In r²SCAN, PBEsol and RPBE the migration barrier is higher along the boundary. They span 0.06 eV, or 11% of the largest.", "with_the_segregation_energy_counted": {"about": "That difference plus the segregation energy is the change in the activation energy of the flux that this defect carries, while it's dilute and in equilibrium with the perfect crystal. A strongly bound one soon fills its sites, and then gains less. Another defect may carry more.", "easiest_direction_less_the_perfect_crystal_eV": {"r²SCAN": -1.31, "PBEsol": -1.3, "RPBE": -1.18}, "agreement": "The methods agree on the sign. In r²SCAN, PBEsol and RPBE that flux has a lower activation energy along the boundary. They span 0.13 eV, or 10% of the largest."}, "log10_rates": {"about": "The common logarithm of (kT/h) exp(−E/kT), per second, with that migration barrier as E. The prefactor is assumed, and entropies and correlation are left out, so it may be off by a few powers of ten. It's for a defect that is already there.", "at_100_C": {"easiest direction": {"r²SCAN": -8.0, "PBEsol": -7.2, "RPBE": -6.0, "spread": 2.0}, "perfect crystal": {"r²SCAN": -0.3, "PBEsol": -0.1, "RPBE": 0.9, "spread": 1.2}}, "at_400_C": {"easiest direction": {"r²SCAN": 1.5, "PBEsol": 2.0, "RPBE": 2.7, "spread": 1.2}, "perfect crystal": {"r²SCAN": 5.8, "PBEsol": 6.0, "RPBE": 6.5, "spread": 0.7}}}}, "structures": {"of": "P in place of Si, with one Si vacancy, at the boundary, relaxed in r²SCAN", "cell_A": [[6.8128, -5.9878, 0.0], [6.8128, 5.9878, 0.0], [0.0, 0.0, 24.0096]], "boundary_at_z_A": 12.0, "symbols": "W W W W W W Si Si Si Si Si Si Si Si Si Si Si Si Si Si Si Si Si Si W W W W W W W W W W W W W W W W W W W W W W W W W W W W W W W W W W W W W W W W W W Si Si Si Si Si Si Si Si Si Si Si Si Si Si Si Si Si Si Si Si Si Si Si Si Si Si Si Si Si Si Si Si Si Si Si Si Si Si Si Si Si Si Si Si Si Si Si Si Si Si Si Si Si Si Si Si Si Si Si Si Si Si Si Si Si Si Si Si Si Si Si Si Si Si Si Si P", "lowest_form_A": [[0.14, 4.98, 0.59], [4.12, 0.9, 22.95], [4.68, 4.98, 0.59], [8.66, 0.9, 22.95], [9.22, 4.98, 0.59], [13.2, 0.9, 22.95], [0.85, 2.56, 0.21], [2.73, 1.5, 1.09], [2.54, 4.21, 1.71], [1.9, 0.11, 22.13], [-0.33, 3.46, 22.42], [2.28, 4.47, 23.36], [5.39, 2.56, 0.21], [7.27, 1.5, 1.09], [7.08, 4.21, 1.71], [6.44, 0.11, 22.13], [4.22, 3.46, 22.42], [6.82, 4.47, 23.36], [9.93, 2.56, 0.21], [11.82, 1.5, 1.09], [11.62, 4.21, 1.71], [10.98, 0.11, 22.13], [8.76, 3.46, 22.42], [11.36, 4.47, 23.36], [0.38, 0.75, 2.12], [2.58, 2.48, 3.58], [0.32, 4.2, 5.06], [-1.97, 5.93, 6.54], [2.58, 1.66, 8.06], [0.27, 3.37, 9.42], [-1.85, 5.1, 10.98], [2.17, 1.0, 12.64], [1.87, 5.2, 14.14], [-0.29, 3.49, 15.58], [1.96, 1.77, 17.08], [4.22, 0.06, 18.53], [-0.33, 4.34, 20.03], [1.97, 2.63, 21.5], [4.92, 0.76, 2.12], [7.12, 2.48, 3.58], [4.86, 4.2, 5.07], [2.58, 5.93, 6.54], [7.11, 1.66, 8.06], [4.79, 3.37, 9.52], [2.64, 5.12, 10.96], [6.75, 0.87, 12.59], [6.52, 5.25, 14.1], [4.25, 3.47, 15.58], [6.51, 1.78, 17.05], [8.77, 0.06, 18.54], [4.21, 4.34, 20.03], [6.51, 2.64, 21.5], [9.46, 0.76, 2.12], [11.67, 2.48, 3.57], [9.4, 4.2, 5.07], [7.12, 5.93, 6.55], [11.65, 1.66, 8.02], [9.35, 3.38, 9.53], [7.08, 5.18, 11.01], [11.34, 0.96, 12.5], [11.08, 5.18, 14.09], [8.81, 3.48, 15.56], [11.04, 1.77, 17.04], [13.31, 0.06, 18.53], [8.76, 4.34, 20.03], [11.06, 2.64, 21.5], [0.28, 3.31, 2.6], [0.33, 5.9, 3.08], [2.59, 5.06, 4.11], [0.31, 1.63, 4.56], [2.58, 0.78, 5.59], [2.58, 3.35, 6.05], [0.3, 2.51, 7.05], [0.3, 5.1, 7.53], [2.55, 4.24, 8.53], [0.31, 0.79, 9.0], [0.34, 5.89, 10.07], [2.42, 2.59, 10.53], [0.14, 1.72, 11.37], [2.96, 3.42, 12.8], [-0.18, 1.77, 13.68], [1.92, 2.6, 14.71], [1.99, 0.04, 15.08], [-0.32, 0.9, 16.09], [1.98, 4.35, 16.56], [-0.31, 5.21, 17.57], [-0.32, 2.63, 18.04], [1.95, 3.48, 19.07], [1.95, 0.9, 19.55], [-0.32, 1.75, 20.52], [1.92, 5.21, 20.98], [4.82, 3.31, 2.6], [4.88, 5.9, 3.08], [7.13, 5.06, 4.11], [4.85, 1.63, 4.56], [7.12, 0.79, 5.58], [7.12, 3.36, 6.07], [4.84, 2.51, 7.07], [4.84, 5.08, 7.54], [7.09, 4.23, 8.58], [4.84, 0.79, 9.0], [4.81, 5.94, 10.02], [7.01, 2.63, 10.61], [4.68, 1.62, 11.34], [4.97, 4.42, 12.1], [4.47, 1.7, 13.7], [6.56, 2.72, 14.49], [6.51, 0.07, 15.11], [4.24, 0.91, 16.1], [6.51, 4.34, 16.52], [4.24, 5.21, 17.54], [4.23, 2.65, 18.02], [6.49, 3.48, 19.05], [6.49, 0.91, 19.53], [4.23, 1.76, 20.52], [6.46, 5.21, 20.98], [9.37, 3.32, 2.6], [9.42, 5.9, 3.08], [11.67, 5.07, 4.11], [9.39, 1.63, 4.56], [11.66, 0.78, 5.56], [11.66, 3.36, 6.05], [9.38, 2.52, 7.08], [9.37, 5.09, 7.57], [11.63, 4.25, 8.53], [9.38, 0.81, 8.98], [9.39, 5.91, 10.17], [11.7, 2.54, 10.4], [9.06, 1.56, 11.36], [10.5, 3.37, 12.22], [8.63, 4.47, 13.04], [8.86, 1.71, 13.72], [11.13, 2.62, 14.58], [11.05, 0.01, 14.98], [8.79, 0.9, 16.1], [11.06, 4.34, 16.54], [8.77, 5.2, 17.56], [8.77, 2.63, 18.03], [11.03, 3.48, 19.06], [11.04, 0.9, 19.53], [8.77, 1.75, 20.52], [11.0, 5.21, 20.98], [-0.3, 4.47, 13.02]], "top_of_the_easiest_route_A": [[0.14, 4.98, 0.59], [4.12, 0.9, 22.95], [4.68, 4.98, 0.59], [8.66, 0.9, 22.95], [9.22, 4.98, 0.59], [13.2, 0.9, 22.95], [0.85, 2.56, 0.21], [2.73, 1.5, 1.09], [2.54, 4.21, 1.71], [1.9, 0.11, 22.13], [-0.33, 3.46, 22.42], [2.28, 4.47, 23.36], [5.39, 2.56, 0.21], [7.27, 1.5, 1.09], [7.08, 4.21, 1.71], [6.44, 0.11, 22.13], [4.22, 3.46, 22.42], [6.82, 4.47, 23.36], [9.93, 2.56, 0.21], [11.82, 1.5, 1.09], [11.62, 4.21, 1.71], [10.98, 0.11, 22.13], [8.76, 3.46, 22.42], [11.36, 4.47, 23.36], [0.4, 0.75, 2.11], [2.6, 2.47, 3.57], [0.35, 4.19, 5.06], [-1.92, 5.91, 6.54], [2.6, 1.61, 8.02], [0.32, 3.42, 9.46], [-1.81, 5.11, 10.98], [2.1, 1.0, 12.72], [1.88, 5.25, 14.12], [-0.33, 3.51, 15.54], [1.92, 1.79, 17.08], [4.2, 0.07, 18.53], [-0.35, 4.35, 20.03], [1.96, 2.64, 21.5], [4.94, 0.75, 2.11], [7.14, 2.47, 3.57], [4.89, 4.19, 5.06], [2.62, 5.91, 6.55], [7.17, 1.64, 8.03], [4.9, 3.38, 9.51], [2.7, 5.1, 10.99], [6.59, 0.98, 12.59], [6.42, 5.22, 14.1], [4.2, 3.51, 15.59], [6.46, 1.79, 17.07], [8.74, 0.07, 18.54], [4.19, 4.35, 20.04], [6.5, 2.64, 21.5], [9.48, 0.75, 2.11], [11.69, 2.47, 3.57], [9.43, 4.18, 5.06], [7.15, 5.89, 6.51], [11.7, 1.65, 8.04], [9.41, 3.35, 9.52], [7.22, 5.11, 10.98], [11.13, 0.96, 12.65], [10.98, 5.22, 14.1], [8.75, 3.5, 15.57], [11.01, 1.8, 17.07], [13.28, 0.08, 18.53], [8.74, 4.35, 20.03], [11.05, 2.64, 21.5], [0.3, 3.31, 2.6], [0.35, 5.89, 3.08], [2.62, 5.05, 4.11], [0.34, 1.62, 4.55], [2.61, 0.78, 5.6], [2.62, 3.34, 6.07], [0.36, 2.52, 7.06], [0.36, 5.09, 7.53], [2.64, 4.14, 8.62], [0.25, 0.67, 8.83], [0.37, 5.91, 10.1], [0.91, 1.54, 10.78], [-0.35, 4.39, 13.04], [-0.28, 1.76, 13.53], [1.94, 2.66, 14.63], [1.93, 0.07, 15.1], [-0.34, 0.96, 16.05], [1.93, 4.36, 16.55], [-0.35, 5.22, 17.55], [-0.34, 2.64, 18.04], [1.92, 3.49, 19.06], [1.93, 0.91, 19.55], [-0.33, 1.76, 20.52], [1.91, 5.22, 20.98], [4.84, 3.31, 2.6], [4.89, 5.89, 3.08], [7.16, 5.04, 4.09], [4.88, 1.62, 4.56], [7.16, 0.76, 5.57], [7.15, 3.33, 6.05], [4.87, 2.49, 7.07], [4.86, 5.06, 7.56], [7.15, 4.18, 8.52], [4.89, 0.81, 9.01], [4.91, 5.92, 10.18], [7.15, 2.54, 10.41], [4.25, 1.6, 11.26], [5.84, 3.39, 12.13], [4.08, 4.47, 13.15], [4.28, 1.75, 13.69], [6.5, 2.68, 14.59], [6.46, 0.08, 15.06], [4.2, 0.93, 16.09], [6.47, 4.37, 16.55], [4.2, 5.22, 17.57], [4.2, 2.65, 18.05], [6.47, 3.49, 19.06], [6.47, 0.92, 19.54], [4.21, 1.76, 20.52], [6.45, 5.22, 20.98], [9.38, 3.31, 2.6], [9.44, 5.9, 3.08], [11.7, 5.06, 4.11], [9.42, 1.62, 4.56], [11.7, 0.76, 5.57], [11.7, 3.34, 6.05], [9.43, 2.5, 7.07], [9.44, 5.06, 7.55], [11.7, 4.22, 8.55], [9.47, 0.75, 8.98], [9.49, 5.85, 10.11], [11.91, 2.46, 10.54], [9.05, 1.48, 11.34], [10.5, 3.39, 12.16], [8.63, 4.47, 13.09], [8.78, 1.76, 13.69], [11.06, 2.66, 14.59], [11.02, 0.1, 15.1], [8.74, 0.93, 16.1], [11.02, 4.36, 16.54], [8.74, 5.22, 17.57], [8.74, 2.65, 18.04], [11.01, 3.49, 19.06], [11.01, 0.92, 19.54], [8.75, 1.76, 20.52], [10.99, 5.22, 20.98], [1.52, 3.36, 12.05]]}, "run_times": ["search for forms and paths on the learned potential PET-MAD, 2 runs (143 atoms): 41 to 2,984 s each on 16 vCPUs (AMD EPYC, AMD EPYC 9755).", "r²SCAN relaxations of forms, paths and saddles in the DFT code, 18 runs (143 atoms): 14 to 142 s each on one H100.", "force constants on the learned potential PET-MAD, from which DFT's optimiser starts, 18 runs (143 atoms): 44 to 275 s each on 8 vCPUs (AMD EPYC, AMD EPYC 9755, Intel Xeon).", "search for forms and paths on the learned potential PET-MAD, 15 runs (80 to 143 atoms): 3 to 254 s each on 8 vCPUs (AMD EPYC, AMD EPYC 9755, Intel Xeon).", "r²SCAN relaxations of forms, paths and saddles in the DFT code, 7 runs (80 to 143 atoms): 109 to 2,263 s each on 8 vCPUs (AMD EPYC 9755, Intel Xeon, Intel Xeon 6975P-C).", "r²SCAN single point, with a search for lower electronic states, in the DFT code, 16 runs (143 to 432 atoms): 22 to 55 s each on one H100.", "PBEsol stresses of the perfect crystal, for its lattice, in the DFT code (3 atoms): 22 s on 16 vCPUs (AMD EPYC).", "PBEsol single point, with a search for lower electronic states, in the DFT code, 6 runs (143 to 432 atoms): 17 to 29 s each on one H100.", "RPBE stresses of the perfect crystal, for its lattice, in the DFT code (3 atoms): 25 s on 16 vCPUs (AMD EPYC).", "RPBE single point, with a search for lower electronic states, in the DFT code, 7 runs (143 to 432 atoms): 17 to 39 s each on one H100.", "r²SCAN single point, with a search for lower electronic states, in the DFT code (144 atoms): 21 s on one H200.", "PBEsol single point, with a search for lower electronic states, in the DFT code (144 atoms): 18 s on one H200.", "r²SCAN single point, with a search for lower electronic states, in the DFT code, 8 runs (80 to 81 atoms): 170 to 323 s each on 8 vCPUs (AMD EPYC, AMD EPYC 9755).", "PBEsol single point, with a search for lower electronic states, in the DFT code, 4 runs (80 to 81 atoms): 87 to 143 s each on 8 vCPUs (AMD EPYC, AMD EPYC 9755).", "RPBE single point, with a search for lower electronic states, in the DFT code, 4 runs (80 to 81 atoms): 106 to 144 s each on 8 vCPUs (AMD EPYC, AMD EPYC 9755).", "r²SCAN relaxation (80 atoms): 65 s on 8 vCPUs (Intel Xeon).", "r²SCAN relaxation (431 atoms): 15 s on one H100."]}